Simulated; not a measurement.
{"series": "Adsorption of TiF4 on bare oxides", "what_changes": "the oxide", "about": "These values are gathered from the members' own records, and the series may have further members that aren't given here. A pair of members is compared in the methods that have both. The methods disagree on it if two put it in opposite orders, each by more than any stated margin, and it's otherwise too close to tell if one is within that margin. Signs are counted likewise. A percentage is null where the mean size is within the margin. Agreement between methods doesn't show that they're right.", "quantities": [{"quantity": "adsorption energy, in eV", "methods_and_checks": ["Plane-wave PAW DFT, with one adsorbate in a periodic slab's cell. A learned potential proposed the poses, r²SCAN+rVV10 relaxed the best, and the other functionals took its lowest structure, which they relaxed again on metals and left as it was elsewhere, so another form may be lower in them. Each value is for the lowest structure found in which the adsorbate stays whole, counted from the clean slab and the free adsorbate, and is negative for binding. A member that reacted in every start, or in effect in its lowest structure, is missing. Reactions weren't searched for and no barrier was calculated, so a member with no remark on a lower product may be only metastable too. Members can also differ in their cell, as each one's coverage shows, and unlike surfaces in their slab's thickness and in how fully they're ended."], "members": [{"member": "bare α-Al₂O₃(0001)", "note": "0.7 per nm²; Ti bonded to the surface's O at 2.05 Å, with 3 Ti–F bonds much stretched; its class is unchecked against measurements; its own record has a doubt", "r²SCAN+rVV10": -4.55, "rev-vdW-DF2": -3.98, "RPBE-D3": -3.6, "HSE06-D3": -4.37, "ωB97M-V": -4.33}, {"member": "bare anatase TiO₂(101)", "note": "0.9 per nm²; Ti bonded to the surface's O at 2.18 Å; its class is unchecked against measurements", "r²SCAN+rVV10": -1.59, "rev-vdW-DF2": -1.14, "RPBE-D3": -0.79, "HSE06-D3": -1.41, "ωB97M-V": -1.47}, {"member": "bare monoclinic ZrO₂(-111)", "note": "0.8 per nm²; Ti bonded to the surface's O at 1.82 Å; its class is unchecked against measurements", "r²SCAN+rVV10": -2.97, "rev-vdW-DF2": -2.35, "RPBE-D3": -1.7, "HSE06-D3": -2.94, "ωB97M-V": -3.01}, {"member": "bare monoclinic HfO₂(-111)", "note": "0.8 per nm²; Ti bonded to the surface's O at 1.82 Å; its class is unchecked against measurements", "r²SCAN+rVV10": -3.11, "rev-vdW-DF2": -2.4, "RPBE-D3": -1.74, "HSE06-D3": -2.98, "ωB97M-V": -3.08}], "agreement": {"margin": 0.05, "all methods": {"on_each_member's_sign": {"agree": 4, "disagree": 0}, "on_each_pair's_order": {"agree": 5, "disagree": 0, "too_close_to_tell": 1}}, "rev-vdW-DF2 against r²SCAN+rVV10": {"on_each_member's_sign": {"agree": 4, "disagree": 0}, "on_each_pair's_order": {"agree": 5, "disagree": 0, "too_close_to_tell": 1}, "mean_difference": 0.588, "mean_absolute_difference_as_percent_of_the_mean_size": 19.2, "mean_absolute_difference_in_changes_between_members_as_percent_of_their_mean_size": 9.2}, "RPBE-D3 against r²SCAN+rVV10": {"on_each_member's_sign": {"agree": 4, "disagree": 0}, "on_each_pair's_order": {"agree": 5, "disagree": 0, "too_close_to_tell": 1}, "mean_difference": 1.1, "mean_absolute_difference_as_percent_of_the_mean_size": 35.9, "mean_absolute_difference_in_changes_between_members_as_percent_of_their_mean_size": 22.5}, "HSE06-D3 against r²SCAN+rVV10": {"on_each_member's_sign": {"agree": 4, "disagree": 0}, "on_each_pair's_order": {"agree": 5, "disagree": 0, "too_close_to_tell": 1}, "mean_difference": 0.13, "mean_absolute_difference_as_percent_of_the_mean_size": 4.3, "mean_absolute_difference_in_changes_between_members_as_percent_of_their_mean_size": 5.5}, "ωB97M-V against r²SCAN+rVV10": {"on_each_member's_sign": {"agree": 4, "disagree": 0}, "on_each_pair's_order": {"agree": 6, "disagree": 0}, "mean_difference": 0.0825, "mean_absolute_difference_as_percent_of_the_mean_size": 3.4, "mean_absolute_difference_in_changes_between_members_as_percent_of_their_mean_size": 9.6}}}]}